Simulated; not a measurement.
{"formula": "KPtAtO6", "space_group": "P312", "property": "orbital make-up of the electronic states", "method": {"name": "r²SCAN, with Löwdin's projections of the states", "program": "our DFT code", "known_error": "In our tests on 61 crystals, our DFT code and VASP agreed within 0.05 eV on a centre and 1 point on a share nine times in ten, but another choice of orbitals often changes a share by 10 to 60% of itself, and typically moves a centre by 0.1 eV, or by 0.3 for an early metal's d and 0.7 for a metal's p."}, "notes": ["Our DFT code projects the states on free atoms' orbitals, made orthogonal by Löwdin's method, and our own script averages over energy, so counts and shares are approximate.", "A shell's centre is the mean energy of the middle 80% of its filled states, over all its element's atoms, and its marks are the means around their 10% and 90% points. Its count includes its share of the bonds, so a formally empty shell has one too.", "What a shell has below the lowest energy that is counted, as in the 2s bands of N, O and F, is left out, so its count can be short.", "Energies are from the valence-band top, and states are counted down to −12 eV, or −17 for K 3p. A shell may have gaps between its marks, so its centre is a mean and needn't be a level. Weight in a distant band can pull a mark far out, and the centre too.", "The shares of the highest filled and the lowest empty state are means over any states that are degenerate with them. Those within 0.3 eV can differ, since a flatter band nearby can outweigh that state.", "The rest of the states lies in shells that aren't named, such as most elements' outer s, or in no orbital, as between the atoms. Most metals' empty p shells aren't projected on, so their neighbours' counts and shares take in part of that weight.", "These states are calculated without spin–orbit coupling, which would split At 6p and Pt 5d.", "The remaining notes are on the crystal's structure and ground state.", "Nearly all the compounds of At from which the hull is built are copies of like elements' compounds, so a missing competing phase is likelier than usual.", "Spin–orbit coupling, left out unless a result names it, is strong in At. In our r²SCAN tests it raised four astatides' formation energies by 0.2 eV per At atom, lowered KAtF₄'s by as much, and narrowed the astatides' gaps by up to 0.9 eV.", "In our tests on compounds of Rh, Ir, Pd, Pt or Au with oxygen or a halogen, the gap in r²SCAN was typically 30 to 50% narrower than HSE06's, which may itself be too wide."], "structure": {"cell": {"a": 5.338, "c": 5.998}, "sites": [["K", "1a", 0, 0, 0], ["Pt", "1d", "1/3", "2/3", 0.5], ["At", "1f", "2/3", "1/3", 0.5], ["O", "6l", 0.0095, 0.3712, 0.6828]], "relaxed_in": "r²SCAN", "starting_structure": "a guess, made by putting other elements into another crystal's structure, with its cell estimated from like compounds, by learned potentials and a fit to DFT's volumes"}, "values": {"filled_shells": {"K 3p": {"electrons_per_atom": 6.0, "centre_eV": -11.16, "lower_mark_eV": -11.2, "upper_mark_eV": -11.1}, "Pt 5d": {"electrons_per_atom": 7.4, "centre_eV": -3.94, "lower_mark_eV": -6.7, "upper_mark_eV": -0.2}, "At 6p": {"electrons_per_atom": 1.7, "centre_eV": -5.87, "lower_mark_eV": -7.0, "upper_mark_eV": -2.7}, "O 2p": {"electrons_per_atom": 4.8, "centre_eV": -2.83, "lower_mark_eV": -6.1, "upper_mark_eV": -0.7}}, "shares_within_0.3_eV_of_the_valence_band_top_percent": {"O 2p": 62, "Pt 5d": 34, "At 6p": 1, "the rest": 2}, "shares_within_0.3_eV_of_the_conduction_band_bottom_percent": {"O 2p": 68, "Pt 5d": 14, "the rest": 17}, "shares_of_the_highest_filled_state_percent": {"O 2p": 62, "Pt 5d": 35, "At 6p": 1, "the rest": 2}, "shares_of_the_lowest_empty_state_percent": {"O 2p": 61, "Pt 5d": 15, "the rest": 23}}, "ground_state": {"method": "r²SCAN", "program": "our DFT code", "energy_above_hull_meV_per_atom": 77, "magnetic_order": "none"}, "notes_on_the_results": {"notes": ["The highest energy at which K 3p holds most of the states is −11.06 eV, and the next band begins 3.90 eV above that."]}, "run_times": {"this_property": ["Our DFT code, r²SCAN single point with density of states (9 atoms, 180 k-points, 1,440-point k-mesh for the density of states): 23 s on 16 vCPUs (Intel Xeon)."]}}